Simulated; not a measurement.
{"reaction": "Sc(Me-amd)3 + CH3 → Sc(CH3NC(CH2)NCH3)(Me-amd)2 + CH4", "what": "Abstraction in the gas: CH3 takes H from C.", "abbreviations": {"Me-amd": "N,N'-dimethylacetamidinate, C4H9N2"}, "about": "One reaction of two uncharged molecules in the gas. The first is a precursor for atomic layer or chemical vapour deposition, a fragment of one or the product of its earlier exchanges, and the other a co-reactant, etchant, by-product or radical that it may meet. Such reactions run where doses overlap, and are only analogues of those on a surface. The reaction was listed by rule, so the same pair may react faster in another way, and its molecules may never have been made. Each is taken as a monomer, though some, such as BH3 and many of Al's, dimerise. Formulas show which atoms are joined, and no multiple bonds.", "method": {"program": "PySCF 2.15.1, in Gaussian basis sets with density fitting. Elements beyond Kr have scalar-relativistic core potentials, and lighter ones no relativity.", "search": "The learned potential OrbMol-v2 searched each molecule's shapes, conformers and spins. It sought the path from random guesses with the bonds half made, and by drawing the free molecules together, and followed each saddle down on both sides. Isomers of one complex are taken to interconvert freely.", "structures": "The lowest few forms of each molecule and the lowest path's saddles were relaxed in ωB97X-D3(BJ), in def2-TZVP with def2-SVP on C and H. So were that path's intermediates, and the reactants' complex and the deepest one where the potential binds them by over 34 kJ/mol, in one whole spin. That functional also gave the harmonic vibrations (by finite differences), the dipoles, the Mayer bond orders and the Hirshfeld charges, whose free atoms are spherical, spin-restricted Hartree–Fock ones.", "energies": "Single points on those structures in def2-TZVPD, with no counterpoise correction. ωB97M-V is the main method, and each molecule has the spin that is lowest in it. Open shells are unrestricted, and so is a singlet saddle, pair's complex or molecule with a partly filled d shell, where ωB97X-D3(BJ) finds that lower. Those states were tested for stability only in that functional, from which the others start. The d⁰ molecules of Cr, Ru and Os were tested too, unless a doubt says otherwise, but are taken as open shells only where all four functionals prefer that by 8 kJ/mol or more, since exact exchange favours it. Other singlet molecules are restricted and untested. r²SCAN has no exact exchange, and usually puts barriers too low. Spin–orbit coupling is left out, but for the levels of free O, OH and halogen atoms, which are from separate first-order PBE0 runs in our DFT code.", "thermal_terms": "Ideal gases at 1 bar, of rigid rotors with unscaled harmonic vibrations, each in one conformer. The entropy of modes under about 100 cm⁻¹ is damped by Grimme's formula. All the methods share these terms.", "rates": "Transition-state theory from the free reactants over each saddle, with Eckart's tunnelling. That is in series with their meeting, as hard spheres 5 Å across, and with the products' parting, by detailed balance with such a meeting (or for a single product, with its falling apart at kT/h). They're forward rates, in the limit of high pressure, with any complex in a steady state. An error of 10 kJ/mol changes one eightfold at 300 °C. The shared entropies' error can be tenfold too, and isn't in the spread."}, "known_errors": ["Against measurements on small molecules, ωB97M-V missed three of our five marks. Its reaction enthalpies are off by 7 kJ/mol on average (8%) in 27 cases with no transition metal, which passed, and by 20 (24%) in 14 with one, which missed. Its 16 rates of abstraction are off threefold on average, which passed. Its 12 other rates are off twentyfold, and their changes between like cases by 106%, which missed. The worst are its only two of transition metals: Ti(NMe2)4 with NH3 is ten million times too slow, for no known reason, and Fe(CO)4 with H2, which changes spin, 20,000 times too fast. Its 20 activation energies are off by 7 kJ/mol (42%), which missed. In that order CCSD(T), which lacks that Ti case, is off by 6%, 16%, elevenfold, eightfold and 21%. Four more cases have no calculated rate. Nearly all the rates are of silanes and germanes, and none is of Mo, W, Ru, Rh or Ir, nor of an exchange between centres, a silylation, an addition to an oxo or a transfer of O.", "In 47 random cases with a rate, most of them small, a separate search from other random starts gave one over ten times higher in 1 (2%), by 300,000 times, and over ten times lower in 2.", "DFT refines only the potential's lowest saddle for a stage, unless that fails. "], "molecules": {"Sc(Me-amd)3": {"spin": "singlet", "reacting_bonds": ["C–H 1.10 Å, order 0.94"], "charges_e": ["Sc +0.50", "C -0.10"], "dipole_D": 1.21, "symmetry_number": 3}, "CH3": {"spin": "doublet", "dipole_D": 0.0, "symmetry_number": 6}, "Sc(CH3NC(CH2)NCH3)(Me-amd)2": {"spin": "doublet", "charges_e": ["Sc +0.52"], "dipole_D": 0.16, "symmetry_number": 2}, "CH4": {"spin": "singlet", "reacting_bonds": ["C–H 1.10 Å, order 1.00"], "dipole_D": 0.0, "symmetry_number": 12}}, "reaction_enthalpy_at_298_K_kJ_mol": {"ωB97M-V": -33.4, "PW6B95-D3(BJ)": -40.3, "PBE0-D3(BJ)": -37.0, "r²SCAN-D4": -37.4, "range": "6.9 kJ/mol, 19% of their mean size", "signs": "agree"}, "of_which_zero_point_kJ_mol": 1.6, "reaction_entropy_at_298_K_J_mol_K": 9.8, "ωB97M-V_reaction_free_energy_at_1_bar_kJ_mol": {"100 °C": -37.2, "200 °C": -38.3, "300 °C": -39.5, "400 °C": -40.6}, "paths": [{"whole_spin": "doublet", "tries": 224, "path": "The lowest found. A lower one may exist.", "stages": [{"saddle_between": "the reactants' complex and the products' complex, by descents on the potential, whose saddle is like this one", "imaginary_mode_cm-1": "1761i", "enthalpy_over_the_free_reactants_at_298_K_kJ_mol": {"ωB97M-V": 36.9, "PW6B95-D3(BJ)": 27.9, "PBE0-D3(BJ)": 22.3, "r²SCAN-D4": 21.2, "range": "15.7 kJ/mol, 58% of their mean size", "signs": "agree"}, "of_which_zero_point_kJ_mol": -0.8, "entropy_at_298_K_J_mol_K": -146.4, "parting": ["C–H 1.31 Å, order 0.54"], "forming": ["C–H 1.39 Å, order 0.50"], "charge_on_the_first_reactants_atoms_e": -0.02, "spin_on_them": 0.47, "structure_Å": "Sc 0.00 0.00 0.00; C -0.44 2.90 1.72; H -1.31 3.54 1.97; H 0.14 3.43 0.94; H 0.21 2.84 2.62; N -0.83 1.61 1.22; C -1.43 0.71 2.00; C -1.73 0.97 3.43; H -2.46 0.29 3.89; H -0.60 0.68 4.02; H -1.91 2.02 3.68; N -1.59 -0.48 1.42; C -2.08 -1.62 2.17; H -3.13 -1.49 2.50; H -1.47 -1.84 3.07; H -2.04 -2.51 1.53; C 2.79 1.36 -1.43; H 3.17 0.65 -2.19; H 2.13 2.06 -1.96; H 3.64 1.94 -1.04; N 2.03 0.72 -0.38; C 2.53 -0.28 0.34; C 3.93 -0.81 0.16; H 3.91 -1.69 -0.50; H 4.60 -0.06 -0.28; H 4.35 -1.13 1.13; N 1.66 -0.83 1.18; C 1.99 -2.04 1.91; H 2.79 -1.88 2.66; H 1.10 -2.38 2.45; H 2.32 -2.87 1.25; C -0.34 -3.18 -1.25; H 0.35 -3.54 -0.48; H -0.05 -3.66 -2.20; H -1.35 -3.55 -0.99; N -0.26 -1.74 -1.31; C -1.08 -1.04 -2.08; C -2.09 -1.69 -2.99; H -1.66 -2.58 -3.48; H -2.45 -1.00 -3.77; H -2.96 -2.02 -2.40; N -0.98 0.28 -1.93; C -1.88 1.20 -2.59; H -1.68 2.21 -2.21; H -1.73 1.23 -3.68; H -2.94 0.98 -2.39; C 0.68 0.36 4.46; H 0.55 -0.57 5.02; H 1.22 0.26 3.51; H 0.98 1.22 5.08"}], "lowest_complexes_found": [{"what": "the reactants' complex", "enthalpy_over_the_free_reactants_at_298_K_kJ_mol": {"ωB97M-V": -10.1, "PW6B95-D3(BJ)": -11.7, "PBE0-D3(BJ)": -10.7, "r²SCAN-D4": -8.1, "range": "3.6 kJ/mol, 35% of their mean size", "signs": "agree"}, "entropy_at_298_K_J_mol_K": -93.0, "parting": ["C–H 1.10 Å, order 0.94"], "forming": ["C–H 3.23 Å, order 0.00"], "charge_on_the_first_reactants_atoms_e": -0.03, "spin_on_them": 0.05}]}], "rates": {"°C": [100, 200, 300, 400], "log10_rate_constant_cm3_per_molecule_and_s": {"ωB97M-V": [-18.3, -17.4, -16.7, -16.2], "PW6B95-D3(BJ)": [-17.1, -16.4, -15.9, -15.5], "PBE0-D3(BJ)": [-16.3, -15.8, -15.4, -15.1], "r²SCAN-D4": [-16.2, -15.7, -15.3, -15.0], "range": [2.1, 1.7, 1.4, 1.2]}, "ωB97M-V_log10_chance_per_collision": [-9.0, -8.2, -7.6, -7.1], "ωB97M-V_limited_at_300_°C_by": "a saddle", "ωB97M-V_tunnelling_factor_at_the_highest_saddle": [9.6, 3.8, 2.4, 1.9]}, "run_times": ["search over shapes, conformers and spins, with the learned potential OrbMol-v2, 2 runs (45 to 46 atoms): 242 to 251 s each on 16 vCPUs (AMD EPYC).", "ωB97X-D3(BJ) relaxations and vibrations, and single points in four functionals, in PySCF, 2 runs (45 to 46 atoms): 16,553 to 20,233 s each on 32 vCPUs (AMD EPYC).", "search over shapes, conformers and spins, with the learned potential OrbMol-v2, 2 runs (4 to 5 atoms): 9 to 13 s each on 4 vCPUs (AMD EPYC, Intel Xeon).", "ωB97X-D3(BJ) relaxations and vibrations, and single points in four functionals, in PySCF, 2 runs (4 to 5 atoms): 15 to 17 s each on 4 vCPUs (AMD EPYC).", "search for a reaction's path, with the learned potential OrbMol-v2 (50 atoms): 3,479 s on 16 vCPUs (AMD EPYC).", "ωB97X-D3(BJ) saddle search and vibrations, and single points in four functionals, in PySCF (50 atoms): 24,500 s on 32 vCPUs (AMD EPYC).", "ωB97X-D3(BJ) relaxation of a complex, its vibrations, and single points in four functionals, in PySCF (50 atoms): 24,216 s on 32 vCPUs (AMD EPYC).", "search for a reaction's path, with the learned potential OrbMol-v2 (50 atoms): 2,135 s on 32 vCPUs (AMD EPYC)."]}